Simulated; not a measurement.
{"formula": "Ir6ZnGa5", "space_group": "Cmmm", "property": "Bader charges", "method": {"name": "r²SCAN, with Bader's analysis of the density", "program": "our DFT code", "known_error": "In our tests on over 100 crystals, our DFT code's and VASP's mean charges of an element differed by 0.01 e in the median, and by about 0.3 e at most, in perchlorates, where our DFT code's match a calculation with all the electrons."}, "notes": ["A Bader charge is not an oxidation state: in a salt it's usually smaller, and in an alloy it also counts how the atoms share the space.", "Our own script averages the atoms' charges, and gives any maximum of the density on a bond between two like atoms of a non-metal or metalloid to those atoms.", "Electrons between the atoms, as in an electride, count as an atom's unless the density has a maximum there.", "The values leave out spin–orbit coupling."], "structure": {"cell": {"a": 4.267, "b": 12.807, "c": 6.035}, "sites": [["Ir", "4k", 0, 0, 0.2544], ["Ir", "8n", 0, 0.3316, 0.2503], ["Zn", "2b", 0.5, 0, 0], ["Ga", "2c", 0.5, 0, 0.5], ["Ga", "4i", 0, 0.1634, 0], ["Ga", "4j", 0, 0.1669, 0.5]], "relaxed_in": "r²SCAN", "starting_structure": "a guess, made by putting other elements into a known structure and scaling its cell"}, "values": {"mean_charges_e": {"Ir": -0.86, "Zn": 0.67, "Ga": 0.9}, "mean_basin_volumes_Å3": {"Ir": 17.9, "Zn": 9.5, "Ga": 9.6}}, "ground_state": {"method": "r²SCAN", "program": "our DFT code", "energy_above_hull_meV_per_atom": 0, "magnetic_order": "none"}, "notes_on_the_results": {"notes": ["The remaining notes are on the crystal's structure and ground state.", "Spin–orbit coupling takes the ground state's density of states at the Fermi level from 0.14 to 0.11 per eV per atom."]}, "run_times": {"this_property": ["Our DFT code, r²SCAN single point with Bader charges (12 atoms, 540 k-points): 34 s on 4 vCPUs (AMD EPYC)."]}}